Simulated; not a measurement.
{"material": "P4₂/mnm MgF₂(100) on Ia-3 Gd₂O₃(110)", "family": "junctions of semiconductors and insulators", "design": {"substrate": "Gd2O3", "film": "MgF2", "fit": 1}, "method": "One abrupt interface between two stoichiometric slabs in vacuum, at 0 K, with the film strained to the substrate. Indices are on the axes of each space group's standard setting. Each crystal was relaxed beforehand in r²SCAN+rVV10 in VASP. The learned potential PET-MAD ranked its faces and endings, and with D3 chose the arrangement, and but for magnetic metals and some other magnets set the film's thinning and inner displacements and each slab's far face, which DFT holds as they are. r²SCAN+rVV10 in our DFT code (PAW, 480 eV, dipole correction) relaxed up to 6 Å on each side of the interface, and the same atoms of each slab alone, for up to three pairs of endings. The values are those of the pair with the highest work of separation less the cost of its two cuts, which is the potential's less what the bare slabs gain in DFT. Band edges are those of the unstrained bulk crystals in HSE06, plus any spin–orbit shift from r²SCAN in VASP, lined up by the atoms' potentials in each slab's middle, and followed to the interface along any field there.", "check_against_measurements": {"summary": "The valence offsets were compared with published measurements on 103 pairs, whatever face was measured, and the conduction offsets on 40, many of them derived from measured gaps. They were 0.91 and 0.93 eV off (root mean square). Half of the valence offsets were within 0.38 eV, but 19 missed by over 1 eV, and the worst by 3.9 eV. Sorted afterwards, those with a face that is said to be made neutral by a partly filled plane, or with a warning of a field, did no better than predicting no change, and those with a gap of over 6 eV were about 1.2 eV off. The work and the dipole are unchecked. About a fifth of the library was added after this comparison: most of its magnets, ordered alloys and semimetals, every crystal of over 24 atoms, and those with Pr, Nd or a noble gas.", "properties": {"valence offset": {"bar": "missed, with a mean error in a change of 0.92 eV, against a bar of 0.35 and 1.76 for predicting no change", "least_change_taken_as_resolved": "0.95 eV"}, "conduction offset": {"bar": "missed, with a mean error in a change of 0.70 eV, against a bar of 0.35 and 1.42 for predicting no change", "least_change_taken_as_resolved": "0.95 eV"}}}, "known_limit": "Where our DFT code holds a lanthanide's 4f shell in the core, it uses pslibrary's PAW files with an added f projector. That projector was set by agreement with VASP, so a repeat in VASP isn't wholly independent.", "warnings": ["The 4f electrons of Gd are held in the core, as for a trivalent atom, by pslibrary's PAW files with an added f projector that was set by agreement with VASP.", "Only those faces of Gd₂O₃ that have small cells were tried, so it may have one of lower energy.", "Nothing tests how far the two crystals would react in time, or whether this interface could be grown. Other faces, endings or oxygen contents can give very different values."], "caution": "Some of these results are doubtful; see the notes after them.", "substrate": {"formula": "Gd2O3", "space_group": "Ia-3", "lattice_lengths_A": [10.717, 10.717, 10.717], "face": "(110)", "cells_in_the_ending": 1, "outer_planes_before_relaxing": "Gd₃O₃, GdO₃ at 0.4 Å, GdO₃ at 1.9 Å, Gd₃O₂ at 2.2 Å", "on_the_relaxed_bare_face": "each element's outermost atom lies at a depth of 0.0 Å for O and 0.0 Å for Gd", "hse06_gap_eV": 5.39, "r2scan_rvv10_gap_without_spin_orbit_coupling_eV": 4.34, "spin_orbit_coupling_included": true, "bare_ionisation_energy_eV": 5.69, "bare_electron_affinity_eV": 0.29}, "film": {"formula": "MgF2", "space_group": "P4_2/mnm", "lattice_lengths_A": [4.586, 4.586, 3.027], "face": "(100)", "cells_in_the_ending": 1, "outer_planes_before_relaxing": "F, Mg at 0.9 Å, F at 1.8 Å, F at 2.3 Å", "on_the_relaxed_bare_face": "each element's outermost atom lies at a depth of 0.0 Å for F and 0.9 Å for Mg", "note": "The lattice lengths are the unstrained crystal's, and the bare levels the strained film's.", "hse06_gap_eV": 9.63, "r2scan_rvv10_gap_without_spin_orbit_coupling_eV": 8.14, "spin_orbit_coupling_included": false, "bare_ionisation_energy_eV": 11.33, "bare_electron_affinity_eV": 1.7}, "fit": "6 cells of MgF₂(100) on 1 of Gd₂O₃(110), with [02-1] along [1-1-1], in 81.2 Å² and 244 atoms; the film is strained by +2.2% and −4.6% in the plane and +2.1% along its normal", "values": {"valence_offset_eV": -3.67, "conduction_offset_eV": 0.57, "work_of_separation_J_per_m2": 1.12, "shortest_distance_across_A": 1.91, "interface_dipole_eV": 1.98, "alignment": "straddling (type I), with the lower conduction edge in Gd₂O₃ and the higher valence edge in Gd₂O₃"}, "standard_errors": {}, "definitions": {"valence_offset_eV": "The film's valence edge less the substrate's.", "conduction_offset_eV": "The film's conduction edge less the substrate's.", "work_of_separation_J_per_m2": "The energy to part the interface into two relaxed slabs, with the film still strained.", "shortest_distance_across_A": "The shortest distance between an atom of the substrate and one of the film.", "interface_dipole_eV": "How far joining raises the film's levels against the substrate's, from where a common vacuum level puts them."}, "search": ["the learned potential PET-MAD, with D3's dispersion, relaxed 64 placings of 2 pairs of endings, and has a work of separation of 1.16 J/m² for this one", "Gd₂O₃ ends, before relaxing and in one cell of its face, in Gd₃O₃, GdO₃ at 0.4 Å, GdO₃ at 1.9 Å, Gd₃O₂ at 2.2 Å", "MgF₂ ends, before relaxing and in one cell of its face, in F, Mg at 0.9 Å, F at 1.8 Å, F at 2.3 Å", "the potential has no spin, and was given Y in place of Gd"], "other_endings": ["in the same DFT with Gd₂O₃ ending in GdO₃, Gd₃O₂ at 0.4 Å, O at 0.6 Å, Gd₃O₃ at 2.1 Å, which ranks 0.29 J/m² behind: valence offset −3.80 eV, conduction offset +0.44 eV, dipole +1.63 eV and work of separation 0.83 J/m², with a bare ionisation energy of 5.90 eV for Gd₂O₃ and Mg–O nearest across (its joined cell's furthest atom, of F, moved 1.21 Å; less sure, for a rearranged joined cell)"], "bonding": "shortest distance across 1.91 Å (Mg–O, the film's atom first); contacts within 1.17 times their covalent radii and 0.7 Å of both atoms' shortest: Mg–O 3.7 per nm² at 1.91–1.99 Å, F–Gd 7.4 per nm² at 2.28–2.61 Å", "structure": {"cell_A": [[9.281, 0.0, 0.0], [-3.094, 8.75, 0.0], [0.0, 0.0, 50.4]], "symbols": "O Gd O O Gd Gd O O Gd O Gd O O O Gd Gd O O O Gd O Gd O O Gd Gd O O Gd O Gd O O O Gd Gd O O O Gd O Gd O O Gd Gd O O Gd O Gd O O O Gd Gd O O O Gd O Gd O O Gd Gd O O Gd O Gd O O O Gd Gd O O O Gd O Gd O O Gd Gd O O Gd O Gd O O O Gd Gd O O O Gd F Mg F F Mg F F Mg F F Mg F F Mg F F Mg F F Mg F F Mg F F Mg F F Mg F F Mg F F Mg F F Mg F F Mg F F Mg F F Mg F F Mg F F Mg F F Mg F F Mg F F Mg F F Mg F F Mg F F Mg F F Mg F F Mg F F Mg F F Mg F F Mg F F Mg F F Mg F F Mg F F Mg F F Mg F F Mg F F Mg F F Mg F F Mg F F Mg F F Mg F F Mg F F Mg F F Mg F F Mg F F Mg F F Mg F F Mg F F Mg F", "substrate_atoms": 100, "positions_from_the_learned_potential_A": [[0.88, 4.3, 6.71], [4.34, 0.21, 6.91], [3.85, 2.33, 6.78], [6.72, 5.98, 6.94], [1.56, 2.26, 7.09], [4.66, 6.6, 7.1], [2.48, 7.08, 6.99], [-0.64, 2.02, 7.28], [-1.24, 4.23, 7.25], [2.29, 0.02, 7.31], [1.75, 5.41, 8.41], [5.31, 7.93, 8.62], [5.32, 0.85, 8.69], [4.09, 5.29, 8.68], [4.47, 3.04, 8.79], [-1.75, 7.35, 8.7], [6.68, 3.42, 8.92], [2.13, 3.16, 8.99], [-0.47, 5.47, 8.93], [7.56, 1.28, 9.02], [-0.74, 8.64, 10.33], [4.43, 6.73, 10.46], [2.1, 6.54, 10.41], [-0.47, 2.34, 10.59], [-1.54, 4.38, 10.67], [4.63, 0.0, 10.68], [6.66, 6.42, 10.73], [4.1, 2.22, 10.9], [1.75, 2.04, 10.9], [6.93, 0.08, 10.99], [-1.35, 7.52, 12.27], [6.68, 3.27, 12.34], [4.1, 5.64, 12.35], [-0.49, 5.32, 12.44], [1.74, 5.74, 12.51], [7.93, 1.37, 12.51], [2.08, 3.5, 12.58], [0.86, 7.94, 12.66], [0.86, 0.82, 12.67], [4.45, 3.42, 12.74], [3.95, 8.74, 14.08], [7.54, 4.51, 14.16], [-2.35, 6.8, 14.18], [3.83, 1.87, 14.31], [4.64, 6.56, 14.4], [1.55, 2.19, 14.4], [-0.74, 2.5, 14.5], [2.35, 6.32, 14.63], [1.74, 8.61, 14.64], [5.33, 4.38, 14.72], [7.93, 0.96, 16.06], [2.24, 3.55, 16.13], [-0.86, 5.19, 16.14], [1.01, 0.88, 16.22], [-1.74, 7.38, 16.3], [4.45, 3.01, 16.3], [0.49, 7.81, 16.37], [5.18, 7.49, 16.45], [5.7, 1.11, 16.46], [1.35, 5.61, 16.53], [5.45, 4.3, 17.87], [1.35, 2.32, 17.95], [8.27, 2.14, 17.97], [2.6, 6.7, 18.1], [4.64, 0.0, 18.19], [-1.55, 4.38, 18.19], [3.58, 2.05, 18.28], [-2.08, 6.61, 18.42], [4.83, 6.43, 18.43], [0.74, 4.45, 18.51], [4.85, 3.16, 19.8], [0.48, 7.67, 19.87], [0.98, 1.29, 19.88], [5.71, 0.94, 19.99], [7.92, 1.38, 20.06], [1.74, 5.75, 20.05], [5.2, 7.9, 20.06], [7.07, 3.56, 20.23], [3.94, 5.19, 20.15], [-1.75, 7.83, 20.23], [0.88, 4.41, 21.66], [4.43, 0.11, 21.69], [3.8, 2.35, 21.61], [6.96, 6.24, 21.79], [1.52, 2.21, 21.92], [4.6, 6.6, 21.9], [2.33, 6.91, 21.98], [8.56, 1.96, 22.19], [-1.35, 4.23, 22.27], [2.21, 0.02, 22.19], [1.83, 5.33, 23.55], [5.32, 8.01, 23.43], [5.32, 0.81, 23.75], [4.04, 5.08, 23.28], [4.48, 3.03, 23.56], [-1.84, 7.4, 23.57], [6.66, 3.28, 23.76], [2.0, 3.09, 23.9], [-0.42, 5.58, 24.1], [7.53, 1.19, 23.98], [4.83, 7.27, 43.69], [5.95, 6.03, 42.75], [6.44, 7.84, 41.93], [4.85, 5.64, 41.2], [3.43, 6.78, 40.36], [-2.09, 6.47, 39.51], [4.62, 7.2, 38.87], [6.0, 6.05, 38.01], [6.34, 7.81, 37.13], [4.79, 5.62, 36.54], [3.42, 6.77, 35.67], [-2.07, 6.47, 34.79], [4.64, 7.2, 34.2], [6.0, 6.05, 33.33], [6.34, 7.81, 32.45], [4.79, 5.62, 31.86], [3.42, 6.77, 30.99], [-2.08, 6.46, 30.16], [4.56, 7.19, 29.44], [6.07, 6.07, 28.68], [6.42, 7.9, 27.96], [4.95, 5.69, 27.14], [3.45, 6.67, 26.38], [-2.34, 6.76, 25.66], [-0.33, 8.73, 43.69], [0.79, 7.49, 42.75], [4.38, 0.55, 41.93], [-0.31, 7.1, 41.2], [-1.73, 8.24, 40.36], [2.03, 7.93, 39.51], [-0.54, 8.66, 38.87], [0.85, 7.51, 38.01], [4.28, 0.52, 37.13], [-0.37, 7.08, 36.54], [-1.73, 8.23, 35.67], [2.06, 7.93, 34.79], [-0.52, 8.66, 34.2], [0.85, 7.51, 33.33], [4.28, 0.52, 32.45], [-0.37, 7.08, 31.86], [-1.73, 8.23, 30.99], [2.02, 7.93, 30.11], [-0.52, 8.64, 29.46], [0.86, 7.49, 28.62], [4.28, 0.4, 27.53], [-0.32, 7.08, 27.11], [-1.77, 8.41, 26.53], [2.01, 7.19, 25.21], [5.86, 4.36, 43.69], [6.98, 3.11, 42.75], [7.47, 4.93, 41.93], [5.88, 2.72, 41.2], [4.46, 3.86, 40.36], [-1.06, 3.55, 39.51], [5.65, 4.28, 38.87], [7.03, 3.13, 38.01], [7.37, 4.89, 37.13], [5.82, 2.7, 36.54], [4.46, 3.86, 35.67], [-1.04, 3.55, 34.79], [5.67, 4.28, 34.2], [7.03, 3.13, 33.33], [7.37, 4.89, 32.45], [5.82, 2.7, 31.86], [4.46, 3.86, 30.99], [-1.06, 3.57, 30.11], [5.65, 4.26, 29.42], [7.14, 3.11, 28.54], [7.48, 4.95, 27.7], [6.07, 2.87, 26.96], [4.55, 3.86, 26.66], [0.2, 1.13, 25.29], [0.7, 5.81, 43.69], [1.82, 4.57, 42.75], [2.32, 6.38, 41.93], [0.72, 4.18, 41.2], [-0.7, 5.32, 40.36], [3.06, 5.01, 39.51], [0.49, 5.74, 38.87], [1.88, 4.59, 38.01], [2.22, 6.35, 37.13], [0.67, 4.16, 36.54], [-0.7, 5.32, 35.67], [3.09, 5.01, 34.79], [0.51, 5.74, 34.2], [1.88, 4.59, 33.33], [2.22, 6.35, 32.45], [0.67, 4.16, 31.86], [-0.7, 5.32, 30.99], [3.04, 5.0, 30.13], [0.44, 5.72, 29.45], [1.78, 4.56, 28.64], [2.25, 6.32, 27.84], [0.71, 4.18, 26.69], [-0.79, 5.45, 26.07], [3.13, 4.85, 25.72], [6.89, 1.44, 43.69], [8.01, 0.19, 42.75], [8.51, 2.01, 41.93], [3.81, 8.56, 41.2], [5.49, 0.94, 40.36], [-0.03, 0.63, 39.51], [6.68, 1.36, 38.87], [8.07, 0.21, 38.01], [8.4, 1.98, 37.13], [3.76, 8.54, 36.54], [5.49, 0.94, 35.67], [-0.01, 0.64, 34.79], [6.7, 1.37, 34.2], [8.07, 0.21, 33.33], [8.4, 1.98, 32.45], [3.76, 8.54, 31.86], [5.49, 0.94, 30.99], [-0.06, 0.62, 30.14], [6.6, 1.36, 29.43], [8.0, 0.26, 28.55], [8.49, 1.96, 27.8], [3.98, 8.46, 26.76], [4.46, 0.3, 25.48], [-0.5, 8.67, 25.05], [1.74, 2.9, 43.69], [2.85, 1.65, 42.75], [3.35, 3.47, 41.93], [1.75, 1.26, 41.2], [0.33, 2.4, 40.36], [4.1, 2.09, 39.51], [1.52, 2.82, 38.87], [2.91, 1.67, 38.01], [3.25, 3.44, 37.13], [1.7, 1.25, 36.54], [0.33, 2.4, 35.67], [4.12, 2.1, 34.79], [1.54, 2.83, 34.2], [2.91, 1.67, 33.33], [3.25, 3.44, 32.45], [1.7, 1.25, 31.86], [0.33, 2.4, 30.99], [4.11, 2.08, 30.14], [1.49, 2.8, 29.49], [2.95, 1.65, 28.71], [3.26, 3.45, 27.96], [1.84, 1.4, 27.16], [1.47, 2.62, 25.68], [3.9, 2.28, 25.65]], "relaxed_positions_A": [[0.88, 4.3, 6.71], [4.34, 0.21, 6.91], [3.85, 2.33, 6.78], [6.72, 5.98, 6.94], [1.56, 2.26, 7.09], [4.66, 6.6, 7.1], [2.48, 7.08, 6.99], [-0.64, 2.02, 7.28], [-1.24, 4.23, 7.25], [2.29, 0.02, 7.31], [1.75, 5.41, 8.41], [5.31, 7.93, 8.62], [5.32, 0.85, 8.69], [4.09, 5.29, 8.68], [4.47, 3.04, 8.79], [-1.75, 7.35, 8.7], [6.68, 3.42, 8.92], [2.13, 3.16, 8.99], [-0.47, 5.47, 8.93], [7.56, 1.28, 9.02], [-0.74, 8.64, 10.33], [4.43, 6.73, 10.46], [2.1, 6.54, 10.41], [-0.47, 2.34, 10.59], [-1.54, 4.38, 10.67], [4.63, 0.0, 10.68], [6.66, 6.42, 10.73], [4.1, 2.22, 10.9], [1.75, 2.04, 10.9], [6.93, 0.08, 10.99], [-1.35, 7.52, 12.27], [6.68, 3.27, 12.34], [4.1, 5.64, 12.35], [-0.49, 5.32, 12.44], [1.74, 5.74, 12.51], [7.93, 1.37, 12.51], [2.08, 3.5, 12.58], [0.86, 7.94, 12.66], [0.86, 0.82, 12.67], [4.45, 3.42, 12.74], [3.95, 8.74, 14.08], [7.54, 4.51, 14.16], [-2.35, 6.8, 14.18], [3.83, 1.87, 14.31], [4.64, 6.56, 14.4], [1.55, 2.19, 14.4], [-0.74, 2.5, 14.5], [2.35, 6.32, 14.63], [1.74, 8.61, 14.64], [5.33, 4.38, 14.72], [7.93, 0.96, 16.06], [2.24, 3.55, 16.13], [-0.86, 5.19, 16.14], [1.01, 0.88, 16.22], [-1.74, 7.38, 16.3], [4.45, 3.01, 16.3], [0.49, 7.81, 16.37], [5.18, 7.49, 16.45], [5.7, 1.11, 16.46], [1.35, 5.61, 16.53], [5.45, 4.3, 17.87], [1.35, 2.32, 17.95], [8.27, 2.14, 17.97], [2.6, 6.7, 18.1], [4.64, 0.0, 18.19], [-1.55, 4.38, 18.19], [3.58, 2.05, 18.28], [-2.08, 6.61, 18.42], [4.83, 6.43, 18.43], [0.74, 4.45, 18.51], [4.84, 3.16, 19.83], [0.49, 7.67, 19.93], [0.99, 1.3, 19.94], [5.7, 0.95, 20.04], [7.92, 1.39, 20.1], [1.73, 5.74, 20.09], [5.19, 7.91, 20.09], [7.06, 3.58, 20.28], [3.92, 5.2, 20.19], [-1.75, 7.82, 20.28], [0.86, 4.42, 21.75], [4.44, 0.12, 21.76], [3.8, 2.38, 21.7], [6.95, 6.26, 21.86], [1.51, 2.21, 21.99], [4.59, 6.62, 21.96], [2.32, 6.9, 22.06], [8.52, 1.95, 22.27], [-1.37, 4.24, 22.35], [2.22, 0.03, 22.27], [1.81, 5.35, 23.66], [5.31, 8.02, 23.54], [5.33, 0.79, 23.88], [4.05, 5.11, 23.4], [4.45, 3.04, 23.68], [-1.85, 7.41, 23.68], [6.66, 3.31, 23.92], [1.99, 3.09, 24.02], [-0.45, 5.58, 24.22], [7.54, 1.21, 24.15], [4.85, 7.26, 43.81], [5.96, 6.01, 42.87], [6.46, 7.83, 42.05], [4.86, 5.62, 41.32], [3.44, 6.76, 40.48], [-2.07, 6.45, 39.63], [4.63, 7.18, 38.99], [6.02, 6.03, 38.13], [6.36, 7.8, 37.25], [4.81, 5.61, 36.66], [3.44, 6.76, 35.79], [-2.05, 6.46, 34.91], [4.65, 7.19, 34.32], [6.02, 6.03, 33.45], [6.36, 7.8, 32.57], [4.81, 5.61, 31.98], [3.44, 6.76, 31.11], [-2.06, 6.45, 30.28], [4.59, 7.18, 29.56], [6.09, 6.06, 28.78], [6.44, 7.89, 28.09], [4.96, 5.66, 27.27], [3.49, 6.65, 26.47], [-2.35, 6.75, 25.81], [-0.31, 8.72, 43.81], [0.81, 7.47, 42.87], [4.4, 0.54, 42.05], [-0.29, 7.08, 41.32], [-1.71, 8.22, 40.48], [2.05, 7.91, 39.63], [-0.52, 8.64, 38.99], [0.86, 7.49, 38.13], [4.3, 0.5, 37.25], [-0.35, 7.07, 36.66], [-1.71, 8.22, 35.79], [2.07, 7.91, 34.91], [-0.5, 8.65, 34.32], [0.86, 7.49, 33.45], [4.3, 0.5, 32.57], [-0.35, 7.07, 31.98], [-1.71, 8.22, 31.11], [2.04, 7.92, 30.23], [-0.49, 8.63, 29.6], [0.89, 7.47, 28.73], [4.3, 0.39, 27.66], [-0.31, 7.06, 27.24], [-1.76, 8.41, 26.65], [2.02, 7.18, 25.35], [5.88, 4.34, 43.81], [7.0, 3.1, 42.87], [7.49, 4.91, 42.05], [5.89, 2.71, 41.32], [4.48, 3.85, 40.48], [-1.04, 3.54, 39.63], [5.67, 4.27, 38.99], [7.05, 3.12, 38.13], [7.39, 4.88, 37.25], [5.84, 2.69, 36.66], [4.47, 3.84, 35.79], [-1.02, 3.54, 34.91], [5.68, 4.27, 34.32], [7.05, 3.12, 33.45], [7.39, 4.88, 32.57], [5.84, 2.69, 31.98], [4.47, 3.84, 31.11], [-1.04, 3.55, 30.23], [5.68, 4.26, 29.55], [7.16, 3.1, 28.66], [7.5, 4.92, 27.82], [6.07, 2.82, 27.1], [4.57, 3.84, 26.78], [0.27, 1.08, 25.42], [0.72, 5.8, 43.81], [1.84, 4.55, 42.87], [2.34, 6.37, 42.05], [0.74, 4.17, 41.32], [-0.68, 5.3, 40.48], [3.08, 4.99, 39.63], [0.51, 5.73, 38.99], [1.9, 4.58, 38.13], [2.23, 6.34, 37.25], [0.68, 4.15, 36.66], [-0.68, 5.3, 35.79], [3.1, 5.0, 34.91], [0.53, 5.73, 34.32], [1.9, 4.58, 33.45], [2.23, 6.34, 32.57], [0.68, 4.15, 31.98], [-0.68, 5.3, 31.11], [3.05, 4.99, 30.25], [0.46, 5.71, 29.57], [1.79, 4.54, 28.74], [2.29, 6.31, 27.95], [0.73, 4.17, 26.83], [-0.8, 5.44, 26.18], [3.16, 4.82, 25.83], [6.91, 1.43, 43.81], [8.03, 0.18, 42.87], [8.52, 2.0, 42.05], [3.83, 8.54, 41.32], [5.51, 0.93, 40.48], [-0.01, 0.62, 39.63], [6.7, 1.35, 38.99], [8.08, 0.2, 38.13], [8.42, 1.96, 37.25], [3.78, 8.52, 36.66], [5.5, 0.93, 35.79], [0.01, 0.62, 34.91], [6.72, 1.35, 34.32], [8.08, 0.2, 33.45], [8.42, 1.96, 32.57], [3.78, 8.52, 31.98], [5.5, 0.93, 31.11], [-0.04, 0.61, 30.26], [6.63, 1.35, 29.56], [8.01, 0.25, 28.67], [8.5, 1.95, 27.91], [4.0, 8.44, 26.88], [4.48, 0.29, 25.61], [-0.46, 8.66, 25.18], [1.75, 2.88, 43.81], [2.87, 1.64, 42.87], [3.37, 3.45, 42.05], [1.77, 1.25, 41.32], [0.35, 2.39, 40.48], [4.11, 2.08, 39.63], [1.54, 2.81, 38.99], [2.93, 1.66, 38.13], [3.26, 3.42, 37.25], [1.71, 1.23, 36.66], [0.35, 2.39, 35.79], [4.14, 2.08, 34.91], [1.56, 2.81, 34.32], [2.93, 1.66, 33.45], [3.26, 3.42, 32.57], [1.71, 1.23, 31.98], [0.35, 2.39, 31.11], [4.13, 2.06, 30.27], [1.52, 2.8, 29.62], [2.98, 1.63, 28.82], [3.29, 3.44, 28.09], [1.86, 1.38, 27.3], [1.52, 2.61, 25.81], [3.88, 2.26, 25.8]], "largest_force_eV_per_A": 0.054}, "notes_on_the_results": {"warnings": ["The joined cell has rearranged, moving an atom of F in MgF₂ by 2.8 Å, and another search could end elsewhere."]}, "run_times": ["structure search with the learned potential PET-MAD and D3 (244 atoms): 593 s on 16 vCPUs (Intel Xeon).", "r²SCAN+rVV10 potentials and edges of a bulk crystal in our DFT code (40 atoms): 15 s on 16 vCPUs (AMD EPYC).", "HSE06 band edges of a bulk crystal in our DFT code (40 atoms): 206 s on 60 vCPUs (AMD EPYC).", "r²SCAN+rVV10 potentials and edges of a bulk crystal in our DFT code (6 atoms): 3 s on 16 vCPUs (AMD EPYC).", "HSE06 band edges of a bulk crystal in our DFT code (6 atoms): 5 s on 16 vCPUs (Intel Xeon).", "r²SCAN+rVV10 relaxation of a slab in our DFT code, 5 runs (100 to 244 atoms): 311 to 4,235 s each on 16 vCPUs (AMD EPYC, Intel Xeon).", "r²SCAN+rVV10 single point of a slab in our DFT code, 2 runs (244 atoms): 930 to 995 s each on 60 vCPUs (Intel Xeon).", "r²SCAN+rVV10 single point of a slab in our DFT code, 2 runs (100 atoms): 226 to 333 s each on 16 vCPUs (AMD EPYC).", "r²SCAN+rVV10 relaxation of a slab in our DFT code (144 atoms): 109 s on 16 vCPUs (AMD EPYC).", "r²SCAN+rVV10 single point of a slab in our DFT code (144 atoms): 115 s on 16 vCPUs (AMD EPYC)."]}